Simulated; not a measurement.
{"material": "Fd-3m MgSc₂S₄(110) on F-43m SiC(110)", "family": "junctions of semiconductors and insulators", "design": {"substrate": "SiC", "film": "MgSc2S4", "fit": 1}, "method": "One abrupt interface between two stoichiometric slabs in vacuum, at 0 K, with the film strained to the substrate. Indices are on the axes of each space group's standard setting. Each crystal was relaxed beforehand in r²SCAN+rVV10 in VASP. The learned potential PET-MAD ranked its faces and endings, and with D3 chose the arrangement, and but for magnetic metals and some other magnets set the film's thinning and inner displacements and each slab's far face, which DFT holds as they are. r²SCAN+rVV10 in our DFT code (PAW, 480 eV, dipole correction) relaxed up to 6 Å on each side of the interface, and the same atoms of each slab alone, for up to three pairs of endings. The values are those of the pair with the highest work of separation less the cost of its two cuts, which is the potential's less what the bare slabs gain in DFT. Band edges are those of the unstrained bulk crystals in HSE06, plus any spin–orbit shift from r²SCAN in VASP, lined up by the atoms' potentials in each slab's middle, and followed to the interface along any field there.", "check_against_measurements": {"summary": "The valence offsets were compared with published measurements on 103 pairs, whatever face was measured, and the conduction offsets on 40, many of them derived from measured gaps. They were 0.91 and 0.93 eV off (root mean square). Half of the valence offsets were within 0.38 eV, but 19 missed by over 1 eV, and the worst by 3.9 eV. Sorted afterwards, those with a face that is said to be made neutral by a partly filled plane, or with a warning of a field, did no better than predicting no change, and those with a gap of over 6 eV were about 1.2 eV off. The work and the dipole are unchecked. About a fifth of the library was added after this comparison: most of its magnets, ordered alloys and semimetals, every crystal of over 24 atoms, and those with Pr, Nd or a noble gas.", "properties": {"valence offset": {"bar": "missed, with a mean error in a change of 0.92 eV, against a bar of 0.35 and 1.76 for predicting no change", "least_change_taken_as_resolved": "0.95 eV"}, "conduction offset": {"bar": "missed, with a mean error in a change of 0.70 eV, against a bar of 0.35 and 1.42 for predicting no change", "least_change_taken_as_resolved": "0.95 eV"}}}, "known_limit": "Our DFT code often warns that a k-mesh, which is shifted off Γ, lacks the crystal's symmetry. For 107 bulk crystals with that warning, the HSE06 gaps were within 0.1 eV of VASP's. Its effect on the slabs is untested.", "warnings": ["Nothing tests how far the two crystals would react in time, or whether this interface could be grown. Other faces, endings or oxygen contents can give very different values."], "caution": "Some of these results are doubtful; see the notes after them.", "substrate": {"formula": "SiC", "space_group": "F-43m", "lattice_lengths_A": [4.35, 4.35, 4.35], "face": "(110)", "cells_in_the_ending": 1, "outer_planes_before_relaxing": "SiC, SiC at 1.5 Å", "on_the_relaxed_bare_face": "each element's outermost atom lies at a depth of 0.0 Å for C and 0.2 Å for Si", "hse06_gap_eV": 2.22, "r2scan_rvv10_gap_without_spin_orbit_coupling_eV": 1.68, "spin_orbit_coupling_included": false, "bare_ionisation_energy_eV": 6.72, "bare_electron_affinity_eV": 4.5}, "film": {"formula": "MgSc2S4", "space_group": "Fd-3m", "lattice_lengths_A": [10.634, 10.634, 10.634], "face": "(110)", "cells_in_the_ending": 1, "outer_planes_before_relaxing": "ScS₂, Mg₂Sc₂S₄ at 2.0 Å (the cut goes through a plane of Sc₂S₄, and leaves it partly filled, with ScS₂)", "on_the_relaxed_bare_face": "each element's outermost atom lies at a depth of 0.0 Å for S, 0.4 Å for Sc and 1.5 Å for Mg", "note": "The lattice lengths are the unstrained crystal's, and the bare levels the strained film's.", "hse06_gap_eV": 2.61, "r2scan_rvv10_gap_without_spin_orbit_coupling_eV": 1.96, "spin_orbit_coupling_included": false, "bare_ionisation_energy_eV": 6.51, "bare_electron_affinity_eV": 3.9}, "fit": "1 cell of MgSc₂S₄(110) on 6 of SiC(110), with [1-10] along [1-1-1], in 80.3 Å² and 214 atoms; the film is strained by +0.2% and +0.2% in the plane and −0.2% along its normal", "values": {"valence_offset_eV": -0.16, "conduction_offset_eV": 0.23, "work_of_separation_J_per_m2": 1.32, "shortest_distance_across_A": 2.11, "interface_dipole_eV": -0.37, "alignment": "straddling (type I), with the lower conduction edge in SiC and the higher valence edge in SiC"}, "standard_errors": {}, "definitions": {"valence_offset_eV": "The film's valence edge less the substrate's.", "conduction_offset_eV": "The film's conduction edge less the substrate's.", "work_of_separation_J_per_m2": "The energy to part the interface into two relaxed slabs, with the film still strained.", "shortest_distance_across_A": "The shortest distance between an atom of the substrate and one of the film.", "interface_dipole_eV": "How far joining raises the film's levels against the substrate's, from where a common vacuum level puts them."}, "search": ["the learned potential PET-MAD, with D3's dispersion, relaxed 32 placings, and has a work of separation of 1.41 J/m² for this one", "SiC ends, before relaxing and in one cell of its face, in SiC, SiC at 1.5 Å", "MgSc₂S₄ ends, before relaxing and in one cell of its face, in ScS₂, Mg₂Sc₂S₄ at 2.0 Å (the cut goes through a plane of Sc₂S₄, and leaves it partly filled, with ScS₂)"], "other_endings": [], "bonding": "shortest distance across 2.11 Å (Sc–C, the film's atom first); contacts within 1.17 times their covalent radii and 0.7 Å of both atoms' shortest: Sc–C 2.5 per nm² at 2.11–2.27 Å, Mg–C 2.5 per nm² at 2.15–2.34 Å, S–Si 5.0 per nm² at 2.18–2.27 Å, Mg–Si 1.2 per nm² at 2.82 Å", "structure": {"cell_A": [[6.152, 4.35, 0.0], [-6.152, 8.701, 0.0], [0.0, 0.0, 50.4]], "symbols": "Si C Si C Si C Si C Si C Si C Si C Si C Si C Si C Si C Si C Si C Si C Si C Si C Si C Si C Si C Si C Si C Si C Si C Si C Si C Si C Si C Si C Si C Si C Si C Si C Si C Si C Si C Si C Si C Si C Si C Si C Si C Si C Si C Si C Si C Si C Si C Si C Si C Si C Si C Si C Si C Si C Si C Si C Si C Si C Si C Si C Si C Si C Si C Si C Si C Si C Si C Si C Si C Si C Si C Si C S Sc S Mg Mg Sc Sc S S S S S S Sc Sc S S Mg Mg Sc Sc S S S S S S Sc Sc S S Mg Mg Sc Sc S S S S S S Sc Sc S S Mg Mg Sc Sc S S S S S S Sc Sc S S Mg Mg Sc Sc S S S S S Sc S", "substrate_atoms": 144, "positions_from_the_learned_potential_A": [[-1.54, 6.3, 6.94], [-3.08, 5.48, 6.7], [-3.08, 4.35, 8.17], [-1.54, 7.64, 8.21], [-1.54, 6.52, 9.78], [-3.08, 5.43, 9.75], [-3.08, 4.35, 11.29], [-1.54, 7.62, 11.3], [-1.54, 6.53, 12.83], [-3.08, 5.44, 12.83], [3.08, 8.7, 14.37], [-1.54, 7.61, 14.37], [-1.54, 6.53, 15.91], [-3.08, 5.44, 15.91], [3.08, 8.7, 17.45], [-1.54, 7.61, 17.45], [-1.54, 6.53, 18.98], [-3.08, 5.44, 18.98], [3.07, 8.7, 20.49], [-1.54, 7.62, 20.52], [-1.54, 6.56, 22.09], [-3.07, 5.47, 22.06], [3.04, 8.46, 23.29], [-1.53, 7.66, 23.56], [-1.54, 10.65, 6.94], [-3.08, 9.83, 6.7], [-3.08, 8.7, 8.17], [4.61, 3.29, 8.21], [-1.54, 10.87, 9.78], [-3.08, 9.79, 9.75], [-3.08, 8.7, 11.29], [4.61, 3.27, 11.3], [-1.54, 10.88, 12.83], [-3.08, 9.79, 12.83], [-3.08, 8.7, 14.37], [-1.54, 11.96, 14.37], [-1.54, 10.88, 15.91], [-3.08, 9.79, 15.91], [-3.08, 8.7, 17.45], [-1.54, 11.96, 17.45], [-1.53, 10.87, 18.98], [-3.08, 9.79, 18.98], [-3.08, 8.7, 20.51], [-1.53, 11.96, 20.52], [-1.52, 10.84, 22.07], [-3.08, 9.81, 22.04], [-3.07, 8.62, 23.49], [-1.49, 11.94, 23.59], [1.53, 1.95, 6.94], [-0.0, 1.13, 6.7], [-0.0, 0.0, 8.17], [1.54, 3.29, 8.21], [1.54, 2.17, 9.78], [-0.0, 1.08, 9.75], [-0.0, 0.0, 11.29], [1.54, 3.27, 11.3], [1.54, 2.18, 12.83], [-0.0, 1.09, 12.83], [0.0, 13.05, 14.37], [1.54, 3.26, 14.37], [1.54, 2.18, 15.91], [0.0, 1.09, 15.91], [-0.0, 13.05, 17.45], [1.54, 3.26, 17.45], [1.54, 2.18, 18.98], [0.0, 1.1, 18.97], [-6.14, 8.69, 20.48], [1.53, 3.27, 20.51], [1.54, 2.19, 22.06], [-0.0, 1.12, 22.04], [0.03, 12.82, 23.27], [1.5, 3.33, 23.51], [1.53, 6.3, 6.94], [-0.0, 5.48, 6.7], [-0.0, 4.35, 8.17], [1.54, 7.64, 8.21], [1.54, 6.52, 9.78], [-0.0, 5.43, 9.75], [-0.0, 4.35, 11.29], [1.54, 7.62, 11.3], [1.54, 6.53, 12.83], [-0.0, 5.44, 12.83], [0.0, 4.35, 14.37], [1.54, 7.61, 14.37], [1.54, 6.53, 15.91], [0.0, 5.44, 15.91], [0.0, 4.35, 17.45], [1.54, 7.61, 17.45], [1.54, 6.52, 18.98], [-0.0, 5.44, 18.98], [-0.01, 4.35, 20.51], [1.54, 7.6, 20.52], [1.53, 6.5, 22.09], [-0.02, 5.46, 22.05], [-0.08, 4.31, 23.5], [1.54, 7.61, 23.54], [1.53, 10.65, 6.94], [-0.0, 9.83, 6.7], [-0.0, 8.7, 8.17], [-4.62, 7.64, 8.21], [1.54, 10.87, 9.78], [-0.0, 9.79, 9.75], [-0.0, 8.7, 11.29], [-4.62, 7.62, 11.3], [1.54, 10.88, 12.83], [-0.0, 9.79, 12.83], [0.0, 8.7, 14.37], [-4.61, 7.61, 14.37], [1.54, 10.88, 15.91], [0.0, 9.79, 15.91], [-0.0, 8.7, 17.45], [-4.61, 7.61, 17.45], [-4.61, 6.53, 18.99], [0.01, 9.78, 18.99], [0.01, 8.69, 20.53], [-4.61, 7.61, 20.53], [1.54, 10.87, 22.1], [0.02, 9.79, 22.09], [0.04, 8.6, 23.56], [-4.6, 7.66, 23.56], [4.61, 6.3, 6.94], [3.07, 5.48, 6.7], [3.08, 4.35, 8.17], [-1.54, 3.29, 8.21], [4.61, 6.52, 9.78], [3.07, 5.43, 9.75], [3.08, 4.35, 11.29], [-1.54, 3.27, 11.3], [4.61, 6.53, 12.83], [3.08, 5.44, 12.83], [3.08, 4.35, 14.37], [-1.54, 3.26, 14.37], [4.61, 6.53, 15.91], [3.08, 5.44, 15.91], [3.08, 4.35, 17.45], [-1.54, 3.26, 17.45], [4.61, 6.53, 18.99], [3.08, 5.44, 18.99], [3.08, 4.34, 20.52], [-1.54, 3.26, 20.53], [4.6, 6.51, 22.09], [3.08, 5.43, 22.09], [3.12, 4.26, 23.54], [-1.58, 3.24, 23.61], [0.05, 5.15, 43.7], [1.34, 3.29, 43.19], [-3.34, 9.91, 43.37], [-0.87, 6.42, 41.88], [3.8, 6.34, 41.31], [-4.5, 8.61, 41.53], [-1.72, 10.58, 41.53], [3.01, 4.13, 41.57], [-0.13, 8.76, 41.63], [-0.01, 1.99, 41.58], [-3.32, 6.49, 41.63], [-3.29, 9.85, 39.76], [-0.1, 11.86, 39.98], [1.39, 9.75, 39.87], [1.36, 3.26, 39.69], [-0.09, 5.32, 39.67], [2.87, 7.65, 39.63], [5.25, 4.29, 37.88], [-2.43, 8.64, 37.88], [1.41, 6.46, 37.88], [-1.67, 4.29, 37.88], [-3.24, 6.33, 37.88], [-0.1, 2.24, 37.88], [0.01, 8.62, 37.88], [2.8, 4.3, 37.88], [2.89, 7.62, 36.11], [-0.07, 5.3, 36.1], [1.41, 3.2, 36.0], [1.41, 9.72, 36.0], [-0.07, 11.83, 35.9], [-3.26, 9.8, 35.9], [-0.91, 6.46, 34.13], [3.72, 6.46, 34.13], [-4.74, 8.63, 34.13], [-1.67, 10.82, 34.13], [2.91, 4.16, 34.13], [-0.1, 8.77, 34.13], [0.01, 2.09, 34.13], [-3.35, 6.47, 34.13], [-3.26, 9.8, 32.36], [-0.07, 11.82, 32.35], [1.41, 9.72, 32.25], [1.41, 3.19, 32.25], [-0.07, 5.3, 32.15], [2.89, 7.62, 32.14], [5.26, 4.1, 30.27], [-2.36, 8.64, 30.4], [1.43, 6.46, 30.3], [-1.69, 4.32, 30.37], [-3.26, 6.35, 30.38], [-0.23, 2.13, 30.58], [0.08, 8.64, 30.25], [2.83, 4.31, 30.42], [2.97, 7.63, 28.4], [-0.01, 5.18, 28.68], [1.24, 3.07, 28.93], [1.57, 9.72, 28.43], [-0.1, 11.72, 28.16], [-3.01, 10.14, 28.56], [-1.24, 7.24, 25.66], [-1.96, 2.95, 25.9], [-4.35, 8.68, 27.2], [-1.26, 11.32, 25.81], [3.32, 4.83, 25.72], [0.16, 9.31, 25.69], [0.0, 1.83, 27.01], [-3.11, 6.62, 26.91], [-3.18, 9.84, 25.31], [1.45, 3.22, 25.62], [-0.21, 5.06, 25.53]], "relaxed_positions_A": [[-1.54, 6.3, 6.94], [-3.08, 5.48, 6.7], [-3.08, 4.35, 8.17], [-1.54, 7.64, 8.21], [-1.54, 6.52, 9.78], [-3.08, 5.43, 9.75], [-3.08, 4.35, 11.29], [-1.54, 7.62, 11.3], [-1.54, 6.53, 12.83], [-3.08, 5.44, 12.83], [3.08, 8.7, 14.37], [-1.54, 7.61, 14.37], [-1.54, 6.53, 15.91], [-3.08, 5.44, 15.91], [3.08, 8.7, 17.45], [-1.54, 7.61, 17.45], [-1.54, 6.53, 18.99], [-3.08, 5.44, 18.99], [3.07, 8.7, 20.51], [-1.54, 7.62, 20.53], [-1.54, 6.56, 22.11], [-3.07, 5.47, 22.08], [3.05, 8.47, 23.32], [-1.54, 7.67, 23.57], [-1.54, 10.65, 6.94], [-3.08, 9.83, 6.7], [-3.08, 8.7, 8.17], [4.61, 3.29, 8.21], [-1.54, 10.87, 9.78], [-3.08, 9.79, 9.75], [-3.08, 8.7, 11.29], [4.61, 3.27, 11.3], [-1.54, 10.88, 12.83], [-3.08, 9.79, 12.83], [-3.08, 8.7, 14.37], [-1.54, 11.96, 14.37], [-1.54, 10.88, 15.91], [-3.08, 9.79, 15.91], [-3.08, 8.7, 17.45], [-1.54, 11.96, 17.45], [-1.53, 10.87, 18.98], [-3.08, 9.79, 18.98], [-3.07, 8.71, 20.52], [-1.53, 11.96, 20.52], [-1.51, 10.85, 22.07], [-3.08, 9.82, 22.06], [-3.07, 8.64, 23.51], [-1.49, 11.96, 23.57], [1.53, 1.95, 6.94], [-0.0, 1.13, 6.7], [-0.0, 0.0, 8.17], [1.54, 3.29, 8.21], [1.54, 2.17, 9.78], [-0.0, 1.08, 9.75], [-0.0, 0.0, 11.29], [1.54, 3.27, 11.3], [1.54, 2.18, 12.83], [0.0, 1.09, 12.83], [0.0, 13.05, 14.37], [1.54, 3.26, 14.37], [1.54, 2.18, 15.91], [0.0, 1.09, 15.91], [0.0, 13.05, 17.45], [1.54, 3.26, 17.45], [1.54, 2.18, 18.98], [0.0, 1.1, 18.98], [-6.15, 8.69, 20.49], [1.54, 3.27, 20.51], [1.55, 2.2, 22.06], [-0.0, 1.14, 22.04], [0.04, 12.87, 23.29], [1.51, 3.32, 23.52], [1.53, 6.3, 6.94], [-0.0, 5.48, 6.7], [-0.0, 4.35, 8.17], [1.54, 7.64, 8.21], [1.54, 6.52, 9.78], [-0.0, 5.43, 9.75], [-0.0, 4.35, 11.29], [1.54, 7.62, 11.3], [1.54, 6.53, 12.83], [0.0, 5.44, 12.83], [0.0, 4.35, 14.37], [1.54, 7.61, 14.37], [1.54, 6.53, 15.91], [0.0, 5.44, 15.91], [0.0, 4.35, 17.45], [1.54, 7.61, 17.45], [1.54, 6.53, 18.99], [-0.0, 5.44, 18.99], [-0.01, 4.36, 20.53], [1.54, 7.59, 20.52], [1.54, 6.51, 22.1], [-0.02, 5.46, 22.07], [-0.07, 4.31, 23.53], [1.55, 7.6, 23.57], [1.53, 10.65, 6.94], [-0.0, 9.83, 6.7], [-0.0, 8.7, 8.17], [-4.62, 7.64, 8.21], [1.54, 10.87, 9.78], [-0.0, 9.79, 9.75], [-0.0, 8.7, 11.29], [-4.62, 7.62, 11.3], [1.54, 10.88, 12.83], [0.0, 9.79, 12.83], [0.0, 8.7, 14.37], [-4.61, 7.61, 14.37], [1.54, 10.88, 15.91], [0.0, 9.79, 15.91], [0.0, 8.7, 17.45], [-4.61, 7.61, 17.45], [-4.61, 6.53, 18.99], [0.0, 9.79, 19.0], [0.01, 8.69, 20.54], [-4.61, 7.61, 20.54], [1.53, 10.88, 22.12], [0.02, 9.79, 22.1], [0.04, 8.6, 23.57], [-4.62, 7.67, 23.6], [4.61, 6.3, 6.94], [3.07, 5.48, 6.7], [3.08, 4.35, 8.17], [-1.54, 3.29, 8.21], [4.61, 6.52, 9.78], [3.07, 5.43, 9.75], [3.08, 4.35, 11.29], [-1.54, 3.27, 11.3], [4.61, 6.53, 12.83], [3.08, 5.44, 12.83], [3.08, 4.35, 14.37], [-1.54, 3.26, 14.37], [4.61, 6.53, 15.91], [3.08, 5.44, 15.91], [3.08, 4.35, 17.45], [-1.54, 3.26, 17.45], [4.61, 6.53, 18.99], [3.08, 5.44, 18.99], [3.08, 4.34, 20.53], [-1.54, 3.26, 20.53], [4.59, 6.53, 22.09], [3.08, 5.43, 22.08], [3.12, 4.27, 23.55], [-1.57, 3.24, 23.61], [0.01, 5.11, 43.76], [1.3, 3.25, 43.25], [-3.37, 9.87, 43.43], [-0.91, 6.38, 41.94], [3.76, 6.3, 41.38], [-4.54, 8.57, 41.59], [-1.76, 10.54, 41.59], [2.97, 4.08, 41.64], [-0.17, 8.72, 41.69], [-0.04, 1.95, 41.64], [-3.36, 6.45, 41.7], [-3.33, 9.81, 39.82], [-0.14, 11.82, 40.04], [1.35, 9.71, 39.94], [1.32, 3.22, 39.75], [-0.13, 5.28, 39.73], [2.84, 7.61, 39.69], [5.21, 4.25, 37.94], [-2.47, 8.59, 37.94], [1.37, 6.41, 37.94], [-1.7, 4.25, 37.94], [-3.28, 6.29, 37.94], [-0.13, 2.2, 37.94], [-0.02, 8.57, 37.94], [2.76, 4.25, 37.94], [2.86, 7.58, 36.17], [-0.11, 5.26, 36.17], [1.37, 3.15, 36.06], [1.37, 9.68, 36.07], [-0.11, 11.78, 35.96], [-3.3, 9.76, 35.96], [-0.94, 6.42, 34.19], [3.68, 6.42, 34.19], [-4.78, 8.59, 34.19], [-1.7, 10.77, 34.19], [2.87, 4.11, 34.19], [-0.13, 8.73, 34.19], [-0.02, 2.05, 34.19], [-3.39, 6.43, 34.19], [-3.3, 9.76, 32.42], [-0.11, 11.78, 32.42], [1.37, 9.68, 32.31], [1.37, 3.15, 32.32], [-0.11, 5.26, 32.21], [2.86, 7.58, 32.21], [5.23, 4.05, 30.3], [-2.36, 8.57, 30.49], [1.4, 6.41, 30.35], [-1.72, 4.28, 30.42], [-3.31, 6.31, 30.44], [-0.28, 2.09, 30.65], [0.06, 8.61, 30.3], [2.8, 4.25, 30.47], [2.93, 7.59, 28.47], [-0.04, 5.14, 28.74], [1.19, 3.01, 28.98], [1.55, 9.69, 28.46], [-0.14, 11.68, 28.17], [-3.1, 10.05, 28.71], [-1.25, 7.2, 25.66], [-1.93, 2.93, 25.9], [-4.36, 8.65, 27.23], [-1.16, 11.34, 25.73], [3.35, 4.83, 25.74], [0.17, 9.26, 25.73], [0.03, 1.81, 27.02], [-3.09, 6.6, 26.99], [-3.13, 9.84, 25.36], [1.49, 3.2, 25.62], [-0.2, 5.03, 25.58]], "largest_force_eV_per_A": 0.056}, "notes_on_the_results": {"warnings": ["Alone, the slab of SiC has states deep in its gap, as a face that isn't fully reconstructed does. Its bare levels, the dipole and the work may therefore be far from a real surface's, and so may the line-up where the crystals hardly bond.", "MgSc₂S₄'s bare levels, and so the dipole, are those of its partly filled plane, and may be far from a real surface's. So may the line-up, where the crystals hardly bond.", "The joined cell has rearranged, moving an atom of Mg in MgSc₂S₄ by 1.3 Å, and another search could end elsewhere.", "Alone, the slab of MgSc₂S₄ has rearranged, moving an atom of Mg by 1.8 Å. Its bare levels are that slab's, and the work is measured against it."]}, "run_times": ["structure search with the learned potential PET-MAD and D3 (214 atoms): 800 s on 16 vCPUs (AMD EPYC).", "r²SCAN+rVV10 potentials and edges of a bulk crystal in our DFT code, 2 runs (2 to 14 atoms): 6 to 10 s each on 16 vCPUs (AMD EPYC, Intel Xeon).", "HSE06 band edges of a bulk crystal in our DFT code, 2 runs (2 to 14 atoms): 8 to 12 s each on 16 vCPUs (AMD EPYC, Intel Xeon).", "r²SCAN+rVV10 relaxation of a slab in our DFT code, 3 runs (70 to 214 atoms): 70 to 352 s each on 16 vCPUs (AMD EPYC, Intel Xeon).", "r²SCAN+rVV10 single point of a slab in our DFT code, 3 runs (70 to 214 atoms): 25 to 213 s each on 16 vCPUs (AMD EPYC)."]}